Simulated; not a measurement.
{"property": "how strain changes a point defect's energies", "host": "silicon", "formula": "Si", "defect": "In on a site of Si paired with an interstitial Cu", "symbol": "In_Si–Cu_i", "method": "Plane-wave PAW DFT, in a supercell of 256 sites with one k-point away from Γ, Gaussian smearing of 0.01 eV and no symmetry, at 0 K and without vibrations, dispersion or spin–orbit coupling. Each charge starts from its own lowest site, structure and spin, which a search of many sites, rebonded shapes and random moves had found in r²SCAN and HSE06, without strain and with an older build. HSE06 relaxed the atoms to 0.005 eV/Å without strain, and to 0.01 at each strain of the series. DD-r²SCAN and r²SCAN each moved the atoms again, without strain. Each method has its own lattice and elastic constants, and its cutoff's middle is 390 eV in HSE06, 450 eV in DD-r²SCAN and 450 eV in r²SCAN. DD-r²SCAN is a dielectric-dependent global hybrid on r²SCAN, whose 8.5% of exact exchange is the inverse of r²SCAN's optical permittivity. G₀W₀ gives only the slope of the host's gap, on r²SCAN's orbitals and lattice and among 6×6×6 k-points, and warned that its gap or screening isn't converged. Each relaxed cell was searched for lower electronic states. A strained one starts from the unstrained structure and magnetic order, so another form may come lower under strain. Dipoles come from the stress less the perfect supercell's, averaged over the defect's own symmetry.", "known_error": "Against measurements, and as a share of their mean size, HSE06 missed the volumes of 12 dopants in Si, Ge, GaAs and diamond by 20% on average, the pressure shifts of 16 levels in Si, Ge, GaAs and InP by 19%, and the traceless dipoles of 6 defects in Si and diamond by 26%, with every clear sign right. Most of those levels' shifts are largely the band's own. No other host was checked, and so no oxide or nitride.", "definitions": "Strain and stress are positive in tension. The conventional cell's a lies along x and its b in the plane of x and y, and tensors are listed as xx, yy, zz, yz, xz and xy. The elastic dipole is minus the formation energy's slope in the strain, with the atoms' chemical potentials fixed. The relaxation volume is that energy's slope in the pressure, where 1 Å³ is 6.24 meV/GPa. It's the crystal's change of volume at a fixed number of sites. An atom's listed neighbours are only its nearest, and may leave out bonds that are over about a tenth longer. Under biaxial strain the crystal is a film on the named plane with a free face, and under uniaxial stress a bar along the named direction with free sides, both by linear elasticity. Slopes are for the printed orientation under each equivalent plane or direction. The series takes at each sign the one that lowers the energy most, as if the defect could turn.", "notes": [], "host_crystal": {"space_group": "Fd-3m", "a_b_c_Å": {"HSE06": [5.439, 5.439, 5.439], "DD-r²SCAN": [5.438, 5.438, 5.438], "r²SCAN": [5.444, 5.444, 5.444]}, "volume_per_atom_Å3": {"HSE06": 20.11, "DD-r²SCAN": 20.1, "r²SCAN": 20.17}, "bulk_modulus_GPa": {"HSE06": 98, "DD-r²SCAN": 99, "r²SCAN": 97}, "elastic_constants_in_HSE06_GPa": {"C11": 169, "C12": 63, "C44": 81}, "band_gap_eV": {"HSE06": 1.14, "DD-r²SCAN": 1.13, "r²SCAN": 0.77}, "gap_under_pressure_meV_per_GPa": {"HSE06": -17.8, "DD-r²SCAN": -17.0, "r²SCAN": -17.7, "G₀W₀": -15.4}}, "states": [{"charge": 0, "net_spin_μB": 0, "structure_in_HSE06": {"point_group_within_0.04_Å": "mm2", "in_words": "One In has 4 Si at 2.50 to 2.60 Å and 1 Cu at 2.69 Å, and lies on a site of Si, which in the perfect crystal has 4 neighbours at a mean 2.35 Å. One Cu lies between the sites, with 4 Si at 2.42 to 2.47 Å, 1 In at 2.69 Å and 5 Si at 2.78 to 2.85 Å.", "nearest_atoms_Å": ["In 0.00 0.00 1.34", "Cu 0.00 0.00 -1.34", "Si -1.50 -1.50 -0.16", "Si 1.50 1.50 -0.17", "Si -1.39 1.39 -2.84", "Si 1.39 -1.39 -2.84", "Si 1.47 -1.47 2.73", "Si -1.47 1.47 2.73", "Si -2.77 -0.02 -1.49", "Si -0.02 -2.77 -1.49", "Si 0.02 2.77 -1.49", "Si 2.78 0.02 -1.49", "Si 0.00 0.00 -4.19"]}, "Bader_charges_and_volumes_in_HSE06": "In +0.30 e and 22.7 Å³; Cu +0.16 e and 12.7 Å³", "elastic_dipole_eV": {"HSE06": [10.4, 10.4, 11.0, 0.0, 0.0, -0.3], "DD-r²SCAN": [10.0, 10.0, 10.6, 0.0, 0.0, -0.3], "r²SCAN": [9.8, 9.8, 10.3, 0.0, 0.0, -0.4]}, "relaxation_volume_Å3": {"HSE06": 17.3, "DD-r²SCAN": 16.5, "r²SCAN": 16.5}, "slopes_of_the_formation_energy": {"meV_per_%_of_biaxial_strain": {"(0 0 1)": {"HSE06": -126, "DD-r²SCAN": -122, "r²SCAN": -120}, "(0 1 0), (1 0 0)": {"HSE06": -137, "DD-r²SCAN": -133, "r²SCAN": -129}}, "meV_per_%_of_strain_under_uniaxial_stress": {"[1 1 0]": {"HSE06": -55, "DD-r²SCAN": -53, "r²SCAN": -52}, "[1 -1 0]": {"HSE06": -62, "DD-r²SCAN": -61, "r²SCAN": -60}, "[1 0 -1], [0 1 1], [1 0 1], [0 1 -1]": {"HSE06": -64, "DD-r²SCAN": -62, "r²SCAN": -61}}}}], "agreement_of_the_methods": "Each of the defect's volumes and slopes has 3 methods. Of the 6 that aren't close to zero, they agree on every sign, and their range is a median 5% of the largest size.", "series_in_HSE06": {"hydrostatic_pressure": {"volume_change_%": [-1.5, 0.0, 1.5], "pressure_GPa": [1.52, 0.0, -1.42], "band_gap_eV": [1.109, 1.136, 1.162], "charge_0": {"change_in_formation_energy_meV": [161, 0, -156], "mean_distance_from_In_to_its_4_nearest_Si_Å": [2.539, 2.55, 2.561], "mean_distance_from_Cu_to_its_4_nearest_Si_Å": [2.438, 2.447, 2.456]}}, "biaxial_strain_on_(0 0 1)_unless_another_is_named": {"strain_%": [-2.0, -1.0, 0.0, 1.0, 2.0], "stress_GPa": [-3.92, -1.9, 0.0, 1.8, 3.49], "volume_change_per_unit_strain": 1.26, "band_gap_eV": [0.89, 1.015, 1.136, 0.965, 0.799], "charge_0": {"plane": ["(0 0 1)", "(0 0 1)", null, "(0 1 0)", "(0 1 0)"], "change_in_formation_energy_meV": [248, 125, 0, -138, -278], "mean_distance_from_In_to_its_4_nearest_Si_Å": [2.535, 2.542, 2.55, 2.561, 2.572], "mean_distance_from_Cu_to_its_4_nearest_Si_Å": [2.433, 2.44, 2.447, 2.455, 2.464]}}, "uniaxial_stress_along_[1 1 0]_unless_another_is_named": {"strain_%": [-1.0, 0.0, 1.0], "stress_GPa": [-1.76, 0.0, 1.7], "volume_change_per_unit_strain": 0.59, "band_gap_eV": [1.027, 1.136, 1.048], "charge_0": {"direction": ["[1 1 0]", null, "[1 0 -1]"], "change_in_formation_energy_meV": [55, 0, -65], "mean_distance_from_In_to_its_4_nearest_Si_Å": [2.547, 2.55, 2.555], "mean_distance_from_Cu_to_its_4_nearest_Si_Å": [2.443, 2.447, 2.451]}}}, "run_times": ["HSE06 relaxation and search for lower states of the perfect supercell, in the DFT code (256 atoms): 30 s on one H200.", "HSE06 relaxation and search for lower states, in the DFT code (257 atoms): 2,263 s on 16 vCPUs (Intel Xeon 6975P-C).", "HSE06 relaxations and searches for lower states under strain of the perfect supercell, in the DFT code, 3 runs (256 atoms): 59 to 105 s each on one H100.", "HSE06 relaxations and searches for lower states under strain of the perfect supercell, in the DFT code, 2 runs (256 atoms): 56 to 61 s each on one H200.", "HSE06 relaxations and searches for lower states under strain, in the DFT code (257 atoms): 28,435 s on 16 vCPUs (Intel Xeon).", "DD-r²SCAN relaxation and search for lower states of the perfect supercell, in the DFT code (256 atoms): 47 s on one H200.", "DD-r²SCAN relaxation and search for lower states, in the DFT code (257 atoms): 62 s on one H100.", "r²SCAN relaxation and search for lower states of the perfect supercell, in the DFT code (256 atoms): 158 s on 16 vCPUs (AMD EPYC).", "r²SCAN relaxation and search for lower states, in the DFT code (257 atoms): 639 s on 16 vCPUs (Intel Xeon)."]}